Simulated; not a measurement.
{"reaction": "Rh(CH3O)Cl2 + CH3OH → Rh(CH3O)2Cl + HCl", "what": "Protolysis in the gas: the CH3O of CH3OH takes the place of Cl on Rh, and that leaves with its H.", "about": "One reaction of two uncharged molecules in the gas. The first is a precursor for atomic layer or chemical vapour deposition, a fragment of one or the product of its earlier exchanges, and the other a co-reactant, etchant, by-product or radical that it may meet. Such reactions run where doses overlap, and are only analogues of those on a surface. The reaction was listed by rule, so the same pair may react faster in another way, and its molecules may never have been made. Each is taken as a monomer, though some, such as BH3 and many of Al's, dimerise. Formulas show which atoms are joined, and no multiple bonds.", "method": {"program": "PySCF 2.15.1, in Gaussian basis sets with density fitting. Elements beyond Kr have scalar-relativistic core potentials, and lighter ones no relativity.", "search": "The learned potential OrbMol-v2 searched each molecule's shapes, conformers and spins. It sought the path from random guesses with the bonds half made, and by drawing the free molecules together, and followed each saddle down on both sides. Isomers of one complex are taken to interconvert freely.", "structures": "The lowest few forms of each molecule and the lowest path's saddles were relaxed in ωB97X-D3(BJ), in def2-TZVP with def2-SVP on C and H. So were that path's intermediates, and the reactants' complex and the deepest one where the potential binds them by over 34 kJ/mol, in one whole spin. That functional also gave the harmonic vibrations (by finite differences), the dipoles, the Mayer bond orders and the Hirshfeld charges, whose free atoms are spherical, spin-restricted Hartree–Fock ones.", "energies": "Single points on those structures in def2-TZVPD, with no counterpoise correction. ωB97M-V is the main method, and each molecule has the spin that is lowest in it. Open shells are unrestricted, and so is a singlet saddle, pair's complex or molecule with a partly filled d shell, where ωB97X-D3(BJ) finds that lower. Those states were tested for stability only in that functional, from which the others start. The d⁰ molecules of Cr, Ru and Os were tested too, unless a doubt says otherwise, but are taken as open shells only where all four functionals prefer that by 8 kJ/mol or more, since exact exchange favours it. Other singlet molecules are restricted and untested. r²SCAN has no exact exchange, and usually puts barriers too low. Spin–orbit coupling is left out, but for the levels of free O, OH and halogen atoms, which are from separate first-order PBE0 runs in our DFT code.", "CCSD(T)": "On restricted Hartree–Fock orbitals with a frozen core, in def2-TZVPP, plus MP2's change on going to def2-QZVPP. It isn't extrapolated to a complete basis. Transition metals' outer s and p shells, and the d shells of Ga to Br and In to I, are correlated in these valence bases with no counterpoise correction, which overbinds their saddles and complexes (by up to 26 kJ/mol, or 39%, in a few tests in MP2).", "thermal_terms": "Ideal gases at 1 bar, of rigid rotors with unscaled harmonic vibrations, each in one conformer. The entropy of modes under about 100 cm⁻¹ is damped by Grimme's formula. All the methods share these terms.", "rates": "Transition-state theory from the free reactants over each saddle, with Eckart's tunnelling. That is in series with their meeting, as hard spheres 5 Å across, and with the products' parting, by detailed balance with such a meeting (or for a single product, with its falling apart at kT/h). They're forward rates, in the limit of high pressure, with any complex in a steady state. An error of 10 kJ/mol changes one eightfold at 300 °C. The shared entropies' error can be tenfold too, and isn't in the spread."}, "known_errors": ["Against measurements on small molecules, ωB97M-V missed three of our five marks. Its reaction enthalpies are off by 7 kJ/mol on average (8%) in 27 cases with no transition metal, which passed, and by 20 (24%) in 14 with one, which missed. Its 16 rates of abstraction are off threefold on average, which passed. Its 12 other rates are off twentyfold, and their changes between like cases by 106%, which missed. The worst are its only two of transition metals: Ti(NMe2)4 with NH3 is ten million times too slow, for no known reason, and Fe(CO)4 with H2, which changes spin, 20,000 times too fast. Its 20 activation energies are off by 7 kJ/mol (42%), which missed. In that order CCSD(T), which lacks that Ti case, is off by 6%, 16%, elevenfold, eightfold and 21%. Four more cases have no calculated rate. Nearly all the rates are of silanes and germanes, and none is of Mo, W, Ru, Rh or Ir, nor of an exchange between centres, a silylation, an addition to an oxo or a transfer of O.", "In 47 random cases with a rate, most of them small, a separate search from other random starts gave one over ten times higher in 1 (2%), by 300,000 times, and over ten times lower in 2.", "DFT refines only the potential's lowest saddle for a stage, unless that fails. "], "molecules": {"Rh(CH3O)Cl2": {"spin": "singlet", "other_spins_over_it_kJ_mol": {"triplet": {"ωB97M-V": 11.8, "PW6B95-D3(BJ)": 6.2, "PBE0-D3(BJ)": 2.0, "r²SCAN-D4": -1.5}}, "reacting_bonds": ["Rh–Cl 2.18 Å, order 1.01"], "charges_e": ["Rh +0.48"], "dipole_D": 3.08, "symmetry_number": 1}, "CH3OH": {"spin": "singlet", "reacting_bonds": ["H–O 0.96 Å, order 0.98"], "dipole_D": 1.78, "symmetry_number": 1}, "Rh(CH3O)2Cl": {"spin": "singlet", "other_spins_over_it_kJ_mol": {"triplet": {"ωB97M-V": 21.1, "PW6B95-D3(BJ)": 14.6, "PBE0-D3(BJ)": 11.1, "r²SCAN-D4": 10.2}}, "reacting_bonds": ["Rh–O 1.81 Å, order 0.96"], "charges_e": ["Rh +0.52"], "dipole_D": 2.85, "symmetry_number": 1}, "HCl": {"spin": "singlet", "reacting_bonds": ["H–Cl 1.28 Å, order 0.99"], "dipole_D": 1.26, "symmetry_number": 1}}, "reaction_enthalpy_at_298_K_kJ_mol": {"ωB97M-V": 27.1, "PW6B95-D3(BJ)": 30.0, "PBE0-D3(BJ)": 29.4, "r²SCAN-D4": 19.2, "CCSD(T)": 22.1, "range": "10.8 kJ/mol, 42% of their mean size", "signs": "agree"}, "of_which_zero_point_kJ_mol": -9.5, "reaction_entropy_at_298_K_J_mol_K": -26.2, "ωB97M-V_reaction_free_energy_at_1_bar_kJ_mol": {"100 °C": 37.0, "200 °C": 39.6, "300 °C": 42.0, "400 °C": 44.3}, "paths": [{"whole_spin": "singlet", "tries": 72, "path": "The lowest found. A lower one may exist.", "stages": [{"no_barrier": "On the potential the free products can fall together into the reactants' complex with no barrier. ωB97X-D3(BJ) single points at 20 places on that approach, from +3 to -92 kJ/mol over those molecules in their lowest spins, show none over 4 kJ/mol, though one between two of them wouldn't show, and that functional and basis tend to bind more than ωB97M-V does."}], "lowest_complexes_found": [{"what": "the reactants' complex", "enthalpy_over_the_free_reactants_at_298_K_kJ_mol": {"ωB97M-V": -91.0, "PW6B95-D3(BJ)": -78.8, "PBE0-D3(BJ)": -76.7, "r²SCAN-D4": -77.5, "range": "14.3 kJ/mol, 18% of their mean size", "signs": "agree"}, "entropy_at_298_K_J_mol_K": -166.9, "parting": ["Rh–Cl 2.20 Å, order 0.99", "H–O 0.97 Å, order 0.92"], "forming": ["Rh–O 2.15 Å, order 0.33", "H–Cl 3.58 Å, order 0.00"], "charge_on_the_first_reactants_atoms_e": -0.17}]}], "rates": {"no_saddle": "The methods enter only by the reaction's free energy, so their agreement says nothing of the rate's error.", "°C": [100, 200, 300, 400], "log10_rate_constant_cm3_per_molecule_and_s": {"ωB97M-V": [-14.6, -13.7, -13.1, -12.7], "PW6B95-D3(BJ)": [-15.0, -14.0, -13.4, -12.9], "PBE0-D3(BJ)": [-14.9, -14.0, -13.3, -12.9], "r²SCAN-D4": [-13.5, -12.8, -12.4, -12.1], "CCSD(T)": [-13.9, -13.2, -12.7, -12.3], "range": [1.5, 1.2, 1.0, 0.8]}, "ωB97M-V_log10_chance_per_collision": [-5.2, -4.4, -3.9, -3.5], "ωB97M-V_limited_at_300_°C_by": "the products' parting, so this is only a ceiling, and the need to line up can make the real rate far lower"}, "run_times": ["search over shapes, conformers and spins, with the learned potential OrbMol-v2, 4 runs (2 to 12 atoms): 10 to 84 s each on 4 vCPUs (AMD EPYC).", "ωB97X-D3(BJ) relaxations and vibrations, and single points in four functionals, in PySCF, 2 runs (8 to 12 atoms): 1,641 to 3,173 s each on 16 vCPUs (AMD EPYC).", "ωB97X-D3(BJ) relaxations and vibrations, and single points in four functionals, in PySCF, 2 runs (2 to 6 atoms): 8 to 31 s each on 4 vCPUs (AMD EPYC).", "search for a reaction's path, with the learned potential OrbMol-v2 (14 atoms): 283 s on 16 vCPUs (AMD EPYC).", "ωB97X-D3(BJ) single points along a path, in PySCF (14 atoms): 1,820 s on 8 vCPUs (AMD EPYC).", "ωB97X-D3(BJ) relaxation of a complex, its vibrations, and single points in four functionals, in PySCF (14 atoms): 919 s on 8 vCPUs (AMD EPYC).", "CCSD(T) in a triple-zeta basis, and MP2 in that and a quadruple-zeta one, in PySCF (8 atoms): 577 s on 8 vCPUs (AMD EPYC).", "CCSD(T) in a triple-zeta basis, and MP2 in that and a quadruple-zeta one, in PySCF, 2 runs (2 to 6 atoms): 4 to 21 s each on 4 vCPUs (AMD EPYC).", "CCSD(T) in a triple-zeta basis, and MP2 in that and a quadruple-zeta one, in PySCF (12 atoms): 1,704 s on 16 vCPUs (AMD EPYC)."]}